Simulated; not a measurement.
{"series": "Single impacts of Cl on bare W(110), along the normal, aimed at a point 0.1 Å from the highest W atom", "what_changes": "the impact's energy", "about": "These values are gathered from the members' own records, and the series may have further members that aren't given here. A pair of members is compared in the methods that have both. The methods disagree on it if two put it in opposite orders, each by more than any stated margin, and it's otherwise too close to tell if one is within that margin. Signs are counted likewise. A percentage is null where the mean size is within the margin. Agreement between methods doesn't show that they're right.", "quantities": [{"quantity": "the share of its energy that the projectile takes away, in %", "methods_and_checks": ["Each value is from one trajectory of a neutral atom into a slab at rest, by Born–Oppenheimer dynamics in VASP in the functional that is named. It hasn't been checked against measurements. The periodic cells are small, which can change what leaves and the damage. Such cells were tested against much larger ones with Ar, on a learned potential. Where either cell lost an atom off its top, both lost as many in about 70%. The counts of broken bonds differed by 28% of their mean. Bonds are judged by distance."], "members": [{"member": "5 eV", "note": "In r²SCAN: The Cl is reflected, and keeps 2.40 eV (48.0% of its energy). Nothing else leaves within 131 fs. No bond is left broken or new.", "r²SCAN": 48.0}, {"member": "25 eV", "note": "In r²SCAN: The Cl is reflected, and keeps 12.42 eV (49.7% of its energy). Nothing else leaves within 312 fs. No bond is left broken or new.", "r²SCAN": 49.7}]}, {"quantity": "the projectile's greatest depth beneath the host's highest atom, in Å", "methods_and_checks": ["Each value is from one trajectory of a neutral atom into a slab at rest, by Born–Oppenheimer dynamics in VASP in the functional that is named. It hasn't been checked against measurements."], "members": [{"member": "5 eV", "r²SCAN": -1.69}, {"member": "25 eV", "r²SCAN": -1.39}]}, {"quantity": "the greatest kinetic energy of any of the slab's atoms, in eV", "methods_and_checks": ["Each value is from one trajectory of a neutral atom into a slab at rest, by Born–Oppenheimer dynamics in VASP in the functional that is named. It hasn't been checked against measurements."], "members": [{"member": "5 eV", "r²SCAN": 2.6}, {"member": "25 eV", "r²SCAN": 12.0}]}, {"quantity": "the potential energy at the step with the greatest force on the projectile, in eV", "methods_and_checks": ["Single points in VASP on structures from one r²SCAN trajectory for each member, counted from the slab at rest and the projectile far away. All the methods share those structures, and what an impact leaves is partly chance, so their agreement doesn't make a jump between members a trend. No such energy has been checked against a measurement."], "members": [{"member": "5 eV", "r²SCAN": 4.39, "r²SCAN+rVV10": 4.2, "PBEsol": 3.79, "RPBE": 5.04}, {"member": "25 eV", "r²SCAN": 21.59, "r²SCAN+rVV10": 21.39, "PBEsol": 20.79, "RPBE": 22.4}], "agreement": {"margin": 0.2, "all methods": {"on_each_member's_sign": {"agree": 2, "disagree": 0}, "on_each_pair's_order": {"agree": 1, "disagree": 0}}, "r²SCAN+rVV10 against r²SCAN": {"on_each_member's_sign": {"agree": 2, "disagree": 0}, "on_each_pair's_order": {"agree": 1, "disagree": 0}, "mean_difference": -0.195, "mean_absolute_difference_as_percent_of_the_mean_size": 1.5, "mean_absolute_difference_in_changes_between_members_as_percent_of_their_mean_size": 0.1}, "PBEsol against r²SCAN": {"on_each_member's_sign": {"agree": 2, "disagree": 0}, "on_each_pair's_order": {"agree": 1, "disagree": 0}, "mean_difference": -0.7, "mean_absolute_difference_as_percent_of_the_mean_size": 5.4, "mean_absolute_difference_in_changes_between_members_as_percent_of_their_mean_size": 1.2}, "RPBE against r²SCAN": {"on_each_member's_sign": {"agree": 2, "disagree": 0}, "on_each_pair's_order": {"agree": 1, "disagree": 0}, "mean_difference": 0.73, "mean_absolute_difference_as_percent_of_the_mean_size": 5.6, "mean_absolute_difference_in_changes_between_members_as_percent_of_their_mean_size": 0.9}}}]}